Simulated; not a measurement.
{"formula": "Ra2SrRhO6", "space_group": "Fm-3m", "property": "effective masses", "method": {"name": "r²SCAN without spin–orbit coupling or phonons, as the bare bands' conductivity masses, averaged over each edge's carriers at 300 K", "program": "The DFT code and BoltzTraP2 26.3.1"}, "notes": ["The distance to the next band is the least at one k-point, among the states within 0.1 eV of the edge.", "The masses are averaged over magnetic domains.", "Spin–orbit coupling on its heavy atoms can change the masses markedly.", "The moments are held in their order, which a real crystal may have lost at 300 K. Another order, even of nearly the same energy, can halve or double a heavy mass.", "The remaining notes are on the crystal's structure and ground state.", "Nearly all the compounds of Ra from which the hull is built are copies of like elements' compounds, so a missing competing phase is likelier than usual.", "The magnetic orders were compared without spin–orbit coupling, which is strong on Rh, and can change which is lowest.", "r²SCAN can choose the wrong magnetic order, or give one to a crystal that really has none."], "caution": "Some of these results are doubtful; see the notes after them.", "values": {"electron_mass_mₑ": 1.1, "electron_density_of_states_mass_mₑ": 1.1, "effective_density_of_conduction_states_at_300_K_per_cm3": 2.8e+19, "distance_to_the_next_conduction_band_of_its_spin_eV": 0.39, "hole_mass_mₑ": 3.8, "hole_density_of_states_mass_mₑ": 5.7, "effective_density_of_valence_states_at_300_K_per_cm3": 3.4e+20, "distance_to_the_next_valence_band_of_its_spin_eV": 0.05}, "structure": {"cell": {"a": 8.625}, "sites": [["Ra", "8c", 0.25, 0.25, 0.25], ["Sr", "4a", 0, 0, 0], ["Rh", "4b", 0.5, 0.5, 0.5], ["O", "24e", 0.2769, 0, 0]], "relaxed_in": "r²SCAN", "starting_structure": "a guess, made by putting other elements into another crystal's structure, with its cell estimated from like compounds, by learned potentials and a fit to DFT's volumes"}, "ground_state": {"method": "r²SCAN", "program": "dft", "energy_above_hull_meV_per_atom": 0, "magnetic_order": "antiferromagnetic"}, "notes_on_the_results": {"notes": ["The gap of these bands, 0.55 eV, is well under HSE06's, 1.31, but HSE06 can overstate the gaps of such compounds, so either may be the nearer.", "The real crystal may be a metal, without these band edges.", "The magnetic cell is twice as large as the crystal's primitive cell. That folds the bands, so the next band can be the same one, brought from another wavevector.", "The remaining notes are on the crystal's structure and ground state.", "The crystal's relaxation began in space group P2_1/c with 20 atoms in the primitive cell, and ended within 0.03 Å of the higher symmetry of space group Fm-3m.", "Without a U, the gap in r²SCAN of a compound with moments on an open d shell can be several times too narrow."], "on_the_method": {"known_error": "We have no test on magnets or on bands as narrow as its holes', whose masses depend strongly on the functional, and whose real carriers often hop as small polarons."}}, "run_times": {"this_property": ["r²SCAN single point with band energies, 6 runs (20 atoms, 108 k-points, spin-polarised): from 29 s (bands at 91 k-points) to 3.5 min (bands at 320 k-points) on 16 vCPUs, summing to 9.7 min.", "BoltzTraP2, band interpolation and Boltzmann transport (20 atoms, 20 bands, 611 irreducible k-points): 11 s on 4 vCPUs (Intel Xeon).", "Together these used 2.6 vCPU-hours."]}}